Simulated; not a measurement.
{"formula": "Mg4B6O13", "space_group": "I-43m", "property": "surface energy and band edges", "of": {"face": "(1 0 0)", "termination": "half a plane of B, with 2 Mg at 0.71 Å beneath it as cut"}, "method": {"name": "r²SCAN on a slab", "program": "dft"}, "notes": ["The cut leaves half of one plane on each side, and a face that ends in a whole plane can have very different values.", "The cut breaks 7.1 B–O (1.47 Å) and 7.1 Mg–O (1.96 Å) bonds per nm², for the two new faces together.", "The slab is bare and stoichiometric. A learned potential (PET-OMat) chose its cut and starting positions, from which r²SCAN relaxed it, with its middle held.", "The remaining notes are on the crystal's structure and ground state.", "The gap in r²SCAN is typically 20 to 30% too narrow, by our tests."], "caution": "Some of these results are doubtful; see the notes after them.", "values": {"surface_energy_J_per_m2": null, "ionisation_energy_eV": null, "electron_affinity_eV": null}, "structure": {"cell": {"a": 7.48}, "sites": [["Mg", "8c", 0.1552, 0.1552, 0.1552], ["B", "12d", 0.25, 0.5, 0], ["O", "2a", 0, 0, 0], ["O", "24g", 0.1408, 0.1408, 0.4164]], "relaxed_in": "r²SCAN", "starting_structure": "a guess, made by putting other elements into another crystal's structure, and relaxing or resizing it with learned potentials", "slab": {"atoms": 115, "thickness_A": 18.7, "surface_cell": {"a": 7.48, "b": 7.48, "gamma": 90.0}}}, "ground_state": {"method": "r²SCAN", "program": "dft", "energy_above_hull_meV_per_atom": 19, "magnetic_order": "none"}, "notes_on_the_results": {"notes": ["More than 3.5 Å below the face, neighbouring atoms move 0.5 Å against each other as the slab relaxes, so it may no longer be a piece of this crystal. So its figures are unreliable, and none is given as a value."], "on_the_method": {"known_error": "None applies, since it gives no value."}}, "run_times": {"this_property": ["The learned potential PET-OMat, first guess at the structure, which DFT may not use (23 atoms): 14 s on 4 vCPUs (AMD EPYC).", "The learned potential PET-OMat, screening and relaxations of candidate slabs, 5 runs: from 89 s (at most 128 atoms, 1 face) to 6.8 min (at most 128 atoms, 5 faces) on 16 vCPUs, summing to 16 min.", "r²SCAN relaxation in a fixed cell, 4 runs (9 k-points, cell with vacuum): from 19 s (46 atoms, 7 steps) to 1.9 min (115 atoms, 8 steps) on 16 vCPUs, summing to 3.5 min.", "r²SCAN single point, 15 runs: from 16 s (69 atoms, 9 k-points, cell with vacuum) to 8.0 min (184 atoms, 40 k-points, cell with vacuum) on 16 vCPUs (AMD EPYC), summing to 34 min.", "r²SCAN single point, 5 runs: from 12 s (23 atoms, 64 k-points) to 55 s (23 atoms, 66 k-points) on 4 vCPUs, summing to 2.0 min.", "r²SCAN single point with band energies, 2 runs (cell with vacuum): 39 s (69 atoms, 16 k-points, bands at 20 k-points) and 83 s (115 atoms, 9 k-points, bands at 16 k-points) on 16 vCPUs (AMD EPYC).", "r²SCAN single point with band energies, 2 runs (23 atoms, bands at 1 k-point): 5 s (3×3×3 k-mesh) and 6 s (32 k-points) on 4 vCPUs (AMD EPYC).", "HSE06 single point with band energies (23 atoms, 3×3×3 k-mesh, bands at 1 k-point): 11 s on 16 vCPUs (AMD EPYC).", "HSE06 single point (46 atoms, 4 k-points, cell with vacuum): 27 s on 16 vCPUs (AMD EPYC).", "Together these used 15 vCPU-hours.", "These runs were for 6 cuts of its faces together."]}}